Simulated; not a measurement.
{"formula": "Y3InGa", "space_group": "Fmm2", "property": "Bader charges", "method": {"name": "r²SCAN, with Bader's analysis of the density", "program": "our DFT code", "known_error": "In our tests on over 100 crystals, our DFT code's and VASP's mean charges of an element differed by 0.01 e in the median, and by about 0.3 e at most, in perchlorates, where our DFT code's match a calculation with all the electrons."}, "notes": ["Sites are numbered by element in the order of the structure's list, and are given only where an element's atoms differ by 0.05 e or more.", "A Bader charge is not an oxidation state: in a salt it's usually smaller, and in an alloy it also counts how the atoms share the space.", "Our own script averages the atoms' charges, and gives any maximum of the density on a bond between two like atoms of a non-metal or metalloid to those atoms.", "Electrons between the atoms, as in an electride, count as an atom's unless the density has a maximum there.", "The remaining notes are on the crystal's structure and ground state.", "r²SCAN can give a metal moments that are too large, or that the real one lacks, and can choose the wrong order."], "caution": "The crystal's structure or ground state is in some doubt; see the notes after the results.", "values": {"mean_charges_e": {"Y": 1.46, "In": -2.1, "Ga": -2.28}, "charges_of_unlike_sites_e": {"Y1": 1.41, "Y2": 1.35, "Y3": 1.39, "Y4": 1.38, "Y5": 1.42, "Y6": 1.41, "Y7": 1.51, "Y8": 1.49, "Y9": 1.48, "Y10": 1.49, "In1": -2.3, "In2": -2.01, "In3": -2.07, "In4": -2.02, "Ga1": -2.09, "Ga2": -2.49, "Ga3": -2.05, "Ga4": -2.5}, "mean_basin_volumes_Å3": {"Y": 19.0, "In": 41.0, "Ga": 36.4}}, "structure": {"cell": {"a": 16.842, "b": 16.819, "c": 15.192}, "sites": [["Y", "4a", 0, 0, 0], ["Y", "4a", 0, 0, 0.2152], ["Y", "4a", 0, 0, 0.4916], ["Y", "4a", 0, 0, 0.7092], ["Y", "8c", 0, 0.1687, 0.8547], ["Y", "8d", 0.1701, 0, 0.352], ["Y", "16e", 0.1132, 0.1811, 0.2118], ["Y", "16e", 0.1148, 0.1835, 0.4855], ["Y", "16e", 0.1802, 0.1162, 0.986], ["Y", "16e", 0.1816, 0.1155, 0.7178], ["In", "8b", 0.25, 0.25, 0.3499], ["In", "8c", 0, 0.1761, 0.6495], ["In", "8d", 0.1739, 0, 0.1501], ["In", "8d", 0.1745, 0, 0.5531], ["Ga", "8b", 0.25, 0.25, 0.1012], ["Ga", "8c", 0, 0.1217, 0.3512], ["Ga", "8c", 0, 0.1768, 0.0494], ["Ga", "8d", 0.1179, 0, 0.853]], "relaxed_in": "r²SCAN", "starting_structure": "a guess, made by putting other elements into another crystal's structure, and relaxing or resizing it with learned potentials"}, "ground_state": {"method": "r²SCAN", "program": "our DFT code", "energy_above_hull_meV_per_atom": 0, "magnetic_order": "ferromagnetic", "kind_of_order_is_decided_in_this_method": false}, "notes_on_the_results": {"notes": ["The remaining notes are on the crystal's structure and ground state.", "The magnetic order is undecided, since a rougher run with opposed spins, which are slight within the atomic spheres, ended near or below parallel spins and wasn't followed up."]}, "run_times": {"this_property": ["Our DFT code, r²SCAN single point with Bader charges (40 atoms, 105 k-points, spin-polarised): 11 min on 16 vCPUs (Intel Xeon)."]}}